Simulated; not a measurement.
{"material": "Fm-3m NdTe(100) on P-3m1 La₂O₂S(01-11)", "family": "metals on semiconductors and insulators", "design": {"substrate": "La2O2S", "film": "NdTe", "fit": 1}, "method": "One abrupt interface between two stoichiometric slabs in vacuum, at 0 K, with the film strained to the substrate. Indices are on the axes of each space group's standard setting. Each crystal was relaxed beforehand in r²SCAN+rVV10 in VASP. The learned potential PET-MAD ranked its faces and endings, and with D3 chose the arrangement, and but for magnetic metals and some other magnets set the film's thinning and inner displacements and each slab's far face, which DFT holds as they are. r²SCAN+rVV10 in our DFT code (PAW, 480 eV, dipole correction) relaxed up to 6 Å on each side of the interface, and the same atoms of each slab alone, for up to three pairs of endings. The values are those of the pair with the highest work of separation less the cost of its two cuts, which is the potential's less what the bare slabs gain in DFT. Band edges are those of the unstrained bulk crystals in HSE06, plus any spin–orbit shift from r²SCAN in VASP, lined up by the atoms' potentials in each slab's middle, and followed to the interface along any field there.", "check_against_measurements": {"summary": "The barriers were compared with published measurements on 249 pairs, whatever face was measured and with a pair's two barriers related by its measured gap, and were 0.45 eV off for electrons and 0.53 for holes (root mean square), with the largest misses on wide gaps. Their differences between two substrates under one metal beat predicting none, though for electrons only narrowly without the gaps of over 5 eV, but those between two metals on one substrate didn't: they were 0.44 eV off against 0.38, though 70% of those measured at 0.2 eV or more had the right sign. The works were compared with those of 62 pairs, mostly from liquid drops on ceramics or glass and then raised by 28% (the median by which the solid metals' calculated surface energies exceed their liquids' measured surface tensions), and were 0.76 J/m² too high on average, most of all on nitrides, SiC and diamond, and their differences were worse than predicting none (1.04 against 0.54 J/m²). The dipole is unchecked. Where two metals' barriers were calculated to differ by 0.65 eV or more, the measured difference was typically a third of that, so a ranking of metals is the calculation's, and may not hold in real contacts. The 25 electron barriers that were calculated at 0.6 eV or less, with 1.5 eV or more for holes, were 0.5 eV too low on average. About a fifth of the library was added after this comparison: most of its magnets, ordered alloys and semimetals, every crystal of over 24 atoms, and those with Pr, Nd or a noble gas. Eleven electron barriers with those metals, seven of them Cr's, were then 0.77 eV off, or 0.43 without Cr on BN, which was 2.2 eV too low. Three more were stopped unfinished.", "properties": {"electron barrier": {"bar": "missed, with an error in a change of substrate of 0.63 eV, against a bar of 0.40 and 1.31 for predicting no change", "least_change_taken_as_resolved": "0.65 eV"}, "hole barrier": {"bar": "missed, with an error in a change of substrate of 0.80 eV, against a bar of 0.40 and 1.71 for predicting no change", "least_change_taken_as_resolved": "0.8 eV"}}, "failed": {"a barrier's change between two metals on one substrate": "an error of 0.44 eV, against a bar of 0.40 and 0.38 for predicting no change", "work of separation": "an error in a change of 1.04 J/m², against a bar of 0.45 and 0.54 for predicting no change"}}, "known_limit": "Against measurements of liquid metals on crystals with a gap, this method's works of separation did worse than predicting no change. They are those of ideal, clean faces, and can be many times the measured ones, above all on diamond, SiC and nitrides.", "warnings": ["The 4f electrons of Nd are held in the core, as for a trivalent atom, by pslibrary's PAW files with an added f projector that was set by agreement with VASP.", "Nothing tests how far the two crystals would react in time, or whether this interface could be grown. Other faces, endings or oxygen contents can give very different values."], "caution": "Some of these results are doubtful; see the notes after them.", "substrate": {"formula": "La2O2S", "space_group": "P-3m1", "lattice_lengths_A": [4.042, 4.042, 6.931], "face": "(01-11)", "cells_in_the_ending": 1, "outer_planes_before_relaxing": "O, LaS at 0.8 Å, La at 1.1 Å, O at 1.8 Å", "on_the_relaxed_bare_face": "each element's outermost atom lies at a depth of 0.0 Å for O, 0.5 Å for La and 0.6 Å for S", "hse06_gap_eV": 4.08, "r2scan_rvv10_gap_without_spin_orbit_coupling_eV": 3.34, "spin_orbit_coupling_included": true, "bare_ionisation_energy_eV": 5.66, "bare_electron_affinity_eV": 1.58}, "film": {"formula": "NdTe", "space_group": "Fm-3m", "lattice_lengths_A": [6.339, 6.339, 6.339], "face": "(100)", "cells_in_the_ending": 1, "outer_planes_before_relaxing": "NdTe, NdTe at 3.2 Å", "on_the_relaxed_bare_face": "each element's outermost atom lies at a depth of 0.0 Å for Te and 0.6 Å for Nd", "note": "The lattice lengths are the unstrained crystal's, and the bare levels the strained film's.", "bare_work_function_eV": 3.2}, "fit": "8 cells of NdTe(100) on 5 of La₂O₂S(01-11), with [01-3] along [10-1-1], in 157.0 Å² and 214 atoms; the film is strained by +0.8% and −3.1% in the plane and +0.5% along its normal", "values": {"electron_barrier_eV": 0.74, "hole_barrier_eV": 3.34, "work_of_separation_J_per_m2": 0.55, "shortest_distance_across_A": 2.23, "interface_dipole_eV": 0.89}, "standard_errors": {}, "definitions": {"electron_barrier_eV": "The substrate's conduction edge less the Fermi level.", "hole_barrier_eV": "The Fermi level less the substrate's valence edge.", "work_of_separation_J_per_m2": "The energy to part the interface into two relaxed slabs, with the film still strained.", "shortest_distance_across_A": "The shortest distance between an atom of the substrate and one of the film.", "interface_dipole_eV": "How far joining raises the film's levels against the substrate's, from where a common vacuum level puts them."}, "search": ["the learned potential PET-MAD, with D3's dispersion, relaxed 32 placings, and has a work of separation of 0.65 J/m² for this one", "La₂O₂S ends, before relaxing and in one cell of its face, in O, LaS at 0.8 Å, La at 1.1 Å, O at 1.8 Å", "NdTe ends, before relaxing and in one cell of its face, in NdTe, NdTe at 3.2 Å", "the potential has no spin, and was given La in place of Nd"], "other_endings": [], "bonding": "shortest distance across 2.23 Å (Nd–O, the film's atom first); contacts within 1.17 times their covalent radii and 0.7 Å of both atoms' shortest: Nd–O 2.5 per nm² at 2.23–2.57 Å, Nd–S 1.3 per nm² at 3.21–3.38 Å, Te–La 6.4 per nm² at 3.31–3.93 Å, Nd–La 1.9 per nm² at 3.96–4.18 Å", "structure": {"cell_A": [[6.064, 7.765, 0.0], [-14.148, 7.765, 0.0], [0.0, 0.0, 43.2]], "symbols": "O La S La O O La S La O O La S La O O La S La O O La S La O O La S La O O La S La O O La S La O O La S La O O La S La O O La S La O O La S La O O La S La O O La S La O O La S La O O La S La O O La S La O O La S La O O La S La O O La S La O O La S La O O La S La O O La S La O O La S La O O La S La O O La S La O O La S La O O La S La O O La S La O O La S La O Nd Te Nd Te Nd Te Nd Te Nd Te Nd Te Nd Te Nd Te Nd Te Nd Te Nd Te Nd Te Nd Te Nd Te Nd Te Nd Te Nd Te Nd Te Nd Te Nd Te Nd Te Nd Te Nd Te Nd Te Nd Te Nd Te Nd Te Nd Te Nd Te Nd Te Nd Te Nd Te", "substrate_atoms": 150, "positions_from_the_learned_potential_A": [[-6.07, 11.27, 6.77], [-8.09, 10.19, 7.3], [-6.07, 7.83, 7.35], [-6.07, 13.36, 7.72], [-8.09, 12.32, 8.47], [-8.09, 9.67, 9.64], [-6.07, 8.57, 10.37], [-6.07, 14.08, 10.58], [-8.09, 11.81, 10.77], [-6.06, 10.73, 11.48], [-6.06, 8.09, 12.76], [-12.13, 6.99, 13.52], [-8.08, 12.5, 13.68], [-6.06, 10.24, 13.85], [-8.08, 9.15, 14.61], [-6.06, 14.27, 15.89], [-8.08, 13.18, 16.64], [-6.06, 10.92, 16.81], [-8.08, 8.66, 16.97], [-8.08, 15.34, 17.73], [-8.09, 12.69, 19.03], [-6.07, 11.63, 19.78], [-8.1, 9.38, 20.09], [-8.13, 14.85, 20.04], [-6.1, 13.78, 20.88], [-6.08, 11.23, 22.32], [-8.15, 10.16, 22.96], [-10.2, 7.5, 23.4], [-6.35, 13.4, 23.17], [-8.35, 12.43, 24.08], [-2.02, 11.27, 6.77], [-4.05, 10.19, 7.3], [-2.02, 7.83, 7.35], [-8.09, 5.59, 7.72], [-4.04, 12.32, 8.47], [-4.04, 9.67, 9.64], [-2.02, 8.57, 10.37], [-8.09, 6.31, 10.58], [-4.04, 11.81, 10.77], [-2.02, 10.73, 11.48], [-2.02, 8.09, 12.76], [-8.08, 6.99, 13.52], [-4.04, 12.5, 13.68], [-2.02, 10.24, 13.85], [-4.04, 9.15, 14.61], [-8.08, 6.51, 15.89], [-4.04, 13.18, 16.64], [-2.02, 10.92, 16.81], [-4.04, 8.66, 16.97], [-10.11, 7.57, 17.73], [-4.06, 12.73, 19.07], [-2.0, 11.64, 19.74], [-4.05, 9.4, 20.01], [-10.1, 7.07, 20.13], [-8.06, 6.05, 20.95], [-1.85, 11.18, 22.04], [-3.93, 10.01, 22.88], [-6.16, 8.02, 23.36], [-7.89, 5.46, 23.3], [-2.96, 11.38, 24.43], [-4.05, 3.5, 6.77], [-0.01, 10.19, 7.3], [2.02, 7.83, 7.35], [-4.04, 5.59, 7.72], [-6.06, 4.56, 8.47], [-0.0, 9.67, 9.64], [2.02, 8.57, 10.37], [-4.04, 6.31, 10.58], [-6.06, 4.05, 10.77], [-4.04, 2.96, 11.48], [2.02, 8.09, 12.76], [-4.04, 6.99, 13.52], [-6.06, 4.73, 13.68], [-4.04, 2.48, 13.85], [0.0, 9.15, 14.61], [-4.04, 6.51, 15.89], [-6.06, 5.42, 16.64], [-4.04, 3.16, 16.81], [-0.0, 8.66, 16.97], [-6.06, 7.57, 17.73], [-6.08, 4.98, 19.02], [-4.07, 3.89, 19.67], [0.01, 9.36, 19.95], [-6.1, 7.15, 20.08], [-4.07, 6.11, 20.78], [-4.15, 3.4, 22.01], [0.08, 10.11, 22.9], [-1.86, 7.85, 23.11], [-3.94, 5.67, 23.01], [-5.76, 4.63, 24.13], [-10.11, 11.27, 6.77], [-12.13, 10.19, 7.3], [-10.11, 7.83, 7.35], [4.04, 5.59, 7.72], [2.02, 4.56, 8.47], [-12.13, 9.67, 9.64], [-10.11, 8.57, 10.37], [4.04, 6.31, 10.58], [2.02, 4.05, 10.77], [-10.11, 10.73, 11.48], [-10.11, 8.09, 12.76], [4.04, 6.99, 13.52], [2.02, 4.73, 13.68], [-10.11, 10.24, 13.85], [-12.13, 9.15, 14.61], [4.04, 6.51, 15.89], [2.02, 5.42, 16.64], [-10.11, 10.92, 16.81], [-12.13, 8.66, 16.97], [2.02, 7.57, 17.73], [2.05, 4.93, 19.0], [-10.12, 11.6, 19.72], [-12.1, 9.31, 19.92], [2.03, 7.12, 20.05], [3.99, 5.95, 20.87], [-10.17, 11.08, 22.17], [-12.16, 9.85, 22.76], [5.88, 7.78, 22.87], [3.82, 5.5, 23.15], [1.8, 3.95, 24.14], [-0.0, 3.5, 6.77], [-2.03, 2.42, 7.3], [-0.0, 0.06, 7.35], [-0.0, 5.59, 7.72], [-2.02, 4.56, 8.47], [-2.02, 1.91, 9.64], [-0.0, 0.81, 10.37], [-0.0, 6.31, 10.58], [-2.02, 4.05, 10.77], [0.0, 2.96, 11.48], [-0.0, 0.32, 12.76], [0.0, 6.99, 13.52], [-2.02, 4.73, 13.68], [-0.0, 2.48, 13.85], [-2.02, 1.38, 14.61], [-0.0, 6.51, 15.89], [-2.02, 5.42, 16.64], [-0.0, 3.16, 16.81], [4.04, 8.66, 16.97], [-2.02, 7.57, 17.73], [-2.01, 4.96, 19.02], [0.03, 3.85, 19.66], [-2.04, 1.62, 19.88], [-1.97, 7.11, 20.07], [0.06, 5.99, 20.81], [0.14, 3.26, 21.97], [-2.03, 2.37, 22.6], [2.07, 7.88, 23.06], [0.07, 5.42, 23.07], [-1.97, 4.62, 22.99], [-9.73, 9.94, 35.94], [-10.74, 7.03, 36.43], [-10.74, 7.02, 33.05], [-9.73, 9.93, 32.84], [-9.7, 9.94, 29.55], [-10.73, 7.04, 29.77], [-10.77, 7.13, 26.56], [-9.65, 9.98, 26.24], [2.4, 6.06, 35.94], [1.39, 3.15, 36.43], [1.39, 3.14, 33.05], [2.4, 6.05, 32.84], [2.41, 6.08, 29.65], [1.42, 3.15, 29.69], [1.41, 3.32, 26.35], [2.5, 6.16, 26.43], [-13.77, 8.0, 35.94], [-8.72, 12.85, 36.43], [-8.72, 12.85, 33.05], [-13.77, 7.99, 32.84], [-13.76, 8.01, 29.61], [-8.7, 12.86, 29.76], [-8.59, 12.87, 26.5], [-13.73, 8.11, 26.33], [-3.66, 8.0, 35.94], [-4.67, 5.09, 36.43], [-4.67, 5.08, 33.05], [-3.67, 7.99, 32.84], [-3.67, 7.97, 29.63], [-4.67, 5.05, 29.71], [-4.94, 4.96, 26.4], [-3.67, 7.86, 26.37], [0.38, 9.94, 35.94], [-0.63, 7.03, 36.43], [-0.63, 7.02, 33.05], [0.38, 9.93, 32.84], [0.39, 9.9, 29.62], [-0.64, 7.0, 29.87], [-0.66, 6.96, 26.76], [0.38, 9.77, 26.34], [-1.64, 4.12, 35.94], [3.41, 8.97, 36.43], [3.41, 8.96, 33.05], [-1.64, 4.11, 32.84], [-1.63, 4.1, 29.5], [3.43, 8.98, 29.86], [3.45, 9.0, 26.76], [-1.74, 4.12, 26.1], [-5.68, 11.88, 35.94], [-6.7, 8.97, 36.43], [-6.7, 8.96, 33.05], [-5.69, 11.88, 32.84], [-5.68, 11.89, 29.56], [-6.68, 8.98, 29.77], [-6.6, 8.92, 26.57], [-5.64, 11.89, 26.26], [-7.71, 6.06, 35.94], [-2.65, 10.91, 36.43], [-2.65, 10.9, 33.05], [-7.71, 6.05, 32.84], [-7.7, 6.05, 29.72], [-2.66, 10.89, 29.8], [-2.65, 10.84, 26.54], [-7.84, 6.09, 26.57]], "relaxed_positions_A": [[-6.07, 11.27, 6.77], [-8.09, 10.19, 7.3], [-6.07, 7.83, 7.35], [-6.07, 13.36, 7.72], [-8.09, 12.32, 8.47], [-8.09, 9.67, 9.64], [-6.07, 8.57, 10.37], [-6.07, 14.08, 10.58], [-8.09, 11.81, 10.77], [-6.06, 10.73, 11.48], [-6.06, 8.09, 12.76], [-12.13, 6.99, 13.52], [-8.08, 12.5, 13.68], [-6.06, 10.24, 13.85], [-8.08, 9.15, 14.61], [-6.06, 14.27, 15.89], [-8.08, 13.18, 16.64], [-6.06, 10.92, 16.81], [-8.08, 8.66, 16.97], [-8.08, 15.34, 17.73], [-8.09, 12.67, 19.02], [-6.06, 11.6, 19.82], [-8.09, 9.36, 20.07], [-8.12, 14.82, 20.08], [-6.1, 13.75, 20.89], [-6.06, 11.21, 22.31], [-8.12, 10.13, 23.04], [-10.18, 7.48, 23.39], [-6.33, 13.37, 23.22], [-8.32, 12.39, 24.06], [-2.02, 11.27, 6.77], [-4.05, 10.19, 7.3], [-2.02, 7.83, 7.35], [-8.09, 5.59, 7.72], [-4.04, 12.32, 8.47], [-4.04, 9.67, 9.64], [-2.02, 8.57, 10.37], [-8.09, 6.31, 10.58], [-4.04, 11.81, 10.77], [-2.02, 10.73, 11.48], [-2.02, 8.09, 12.76], [-8.08, 6.99, 13.52], [-4.04, 12.5, 13.68], [-2.02, 10.24, 13.85], [-4.04, 9.15, 14.61], [-8.08, 6.51, 15.89], [-4.04, 13.18, 16.64], [-2.02, 10.92, 16.81], [-4.04, 8.66, 16.97], [-10.11, 7.57, 17.73], [-4.07, 12.71, 19.05], [-1.99, 11.61, 19.78], [-4.04, 9.37, 20.01], [-10.1, 7.05, 20.16], [-8.07, 6.02, 20.91], [-1.85, 11.15, 22.04], [-3.94, 9.94, 22.96], [-6.15, 7.95, 23.32], [-7.91, 5.42, 23.34], [-2.99, 11.37, 24.4], [-4.05, 3.5, 6.77], [-0.01, 10.19, 7.3], [2.02, 7.83, 7.35], [-4.04, 5.59, 7.72], [-6.06, 4.56, 8.47], [-0.0, 9.67, 9.64], [2.02, 8.57, 10.37], [-4.04, 6.31, 10.58], [-6.06, 4.05, 10.77], [-4.04, 2.96, 11.48], [2.02, 8.09, 12.76], [-4.04, 6.99, 13.52], [-6.06, 4.73, 13.68], [-4.04, 2.48, 13.85], [0.0, 9.15, 14.61], [-4.04, 6.51, 15.89], [-6.06, 5.42, 16.64], [-4.04, 3.16, 16.81], [0.0, 8.66, 16.97], [-6.06, 7.57, 17.73], [-6.08, 4.97, 19.01], [-4.07, 3.87, 19.74], [0.01, 9.33, 19.93], [-6.1, 7.12, 20.12], [-4.09, 6.08, 20.82], [-4.17, 3.33, 22.04], [0.07, 10.09, 22.97], [-1.85, 7.81, 23.12], [-3.93, 5.62, 23.11], [-5.81, 4.6, 24.08], [-10.11, 11.27, 6.77], [-12.13, 10.19, 7.3], [-10.11, 7.83, 7.35], [4.04, 5.59, 7.72], [2.02, 4.56, 8.47], [-12.13, 9.67, 9.64], [-10.11, 8.57, 10.37], [4.04, 6.31, 10.58], [2.02, 4.05, 10.77], [-10.11, 10.73, 11.48], [-10.11, 8.09, 12.76], [4.04, 6.99, 13.52], [2.02, 4.73, 13.68], [-10.11, 10.24, 13.85], [-12.13, 9.15, 14.61], [4.04, 6.51, 15.89], [2.02, 5.42, 16.64], [-10.11, 10.92, 16.81], [-12.13, 8.66, 16.97], [2.02, 7.57, 17.73], [2.05, 4.91, 18.98], [-10.12, 11.57, 19.77], [-12.09, 9.29, 19.92], [2.03, 7.1, 20.09], [3.99, 5.91, 20.88], [-10.14, 11.04, 22.19], [-12.15, 9.83, 22.85], [5.9, 7.74, 22.87], [3.84, 5.45, 23.22], [1.84, 4.0, 24.1], [-0.0, 3.5, 6.77], [-2.03, 2.42, 7.3], [-0.0, 0.06, 7.35], [-0.0, 5.59, 7.72], [-2.02, 4.56, 8.47], [-2.02, 1.91, 9.64], [-0.0, 0.81, 10.37], [-0.0, 6.31, 10.58], [-2.02, 4.05, 10.77], [0.0, 2.96, 11.48], [0.0, 0.32, 12.76], [0.0, 6.99, 13.52], [-2.02, 4.73, 13.68], [0.0, 2.48, 13.85], [-2.02, 1.38, 14.61], [0.0, 6.51, 15.89], [-2.02, 5.42, 16.64], [0.0, 3.16, 16.81], [4.04, 8.66, 16.97], [-2.02, 7.57, 17.73], [-2.02, 4.95, 19.01], [0.03, 3.83, 19.72], [-2.03, 1.6, 19.88], [-1.97, 7.08, 20.12], [0.08, 5.98, 20.81], [0.18, 3.22, 21.99], [-2.02, 2.32, 22.67], [2.07, 7.84, 23.09], [0.07, 5.41, 23.12], [-1.96, 4.59, 22.83], [-9.74, 9.96, 35.82], [-10.75, 7.05, 36.31], [-10.75, 7.04, 32.93], [-9.74, 9.96, 32.72], [-9.73, 9.96, 29.43], [-10.75, 7.05, 29.7], [-10.82, 7.12, 26.52], [-9.69, 9.99, 26.23], [2.39, 6.08, 35.82], [1.38, 3.17, 36.31], [1.38, 3.16, 32.93], [2.39, 6.07, 32.72], [2.39, 6.09, 29.57], [1.38, 3.18, 29.65], [1.38, 3.33, 26.36], [2.46, 6.17, 26.45], [-13.78, 8.02, 35.82], [-8.73, 12.87, 36.31], [-8.73, 12.87, 32.93], [-13.78, 8.02, 32.72], [-13.77, 8.04, 29.42], [-8.73, 12.88, 29.71], [-8.61, 12.88, 26.51], [-13.77, 8.11, 26.24], [-3.67, 8.02, 35.82], [-4.68, 5.11, 36.31], [-4.68, 5.1, 32.93], [-3.68, 8.02, 32.72], [-3.72, 7.97, 29.45], [-4.68, 5.06, 29.69], [-4.96, 4.95, 26.49], [-3.7, 7.86, 26.26], [0.37, 9.96, 35.82], [-0.64, 7.05, 36.31], [-0.64, 7.04, 32.93], [0.37, 9.96, 32.72], [0.37, 9.92, 29.54], [-0.68, 7.0, 29.76], [-0.73, 6.95, 26.68], [0.31, 9.77, 26.37], [-1.65, 4.14, 35.82], [3.4, 8.99, 36.31], [3.4, 8.99, 32.93], [-1.65, 4.13, 32.72], [-1.65, 4.12, 29.24], [3.42, 9.01, 29.74], [3.43, 9.0, 26.65], [-1.78, 4.12, 26.04], [-5.69, 11.9, 35.82], [-6.71, 8.99, 36.31], [-6.71, 8.99, 32.93], [-5.7, 11.9, 32.72], [-5.73, 11.91, 29.44], [-6.72, 8.99, 29.69], [-6.6, 8.91, 26.53], [-5.67, 11.88, 26.27], [-7.72, 6.08, 35.82], [-2.66, 10.93, 36.31], [-2.66, 10.93, 32.93], [-7.72, 6.07, 32.72], [-7.7, 6.05, 29.66], [-2.69, 10.89, 29.74], [-2.72, 10.85, 26.55], [-7.85, 6.09, 26.58]], "largest_force_eV_per_A": 0.06}, "notes_on_the_results": {"warnings": ["The joined cell has rearranged, moving an atom of O in La₂O₂S by 1.4 Å, and another search could end elsewhere."]}, "run_times": ["structure search with the learned potential PET-MAD and D3 (214 atoms): 382 s on 16 vCPUs (Intel Xeon).", "r²SCAN+rVV10 potentials and edges of a bulk crystal in our DFT code (5 atoms): 5 s on 16 vCPUs (AMD EPYC).", "HSE06 band edges of a bulk crystal in our DFT code (5 atoms): 8 s on 16 vCPUs (AMD EPYC).", "r²SCAN+rVV10 relaxation of a slab in our DFT code, 3 runs (64 to 214 atoms): 315 to 2,551 s each on 16 vCPUs (Intel Xeon).", "r²SCAN+rVV10 single point of a slab in our DFT code (214 atoms): 516 s on 60 vCPUs (Intel Xeon).", "r²SCAN+rVV10 single point of a slab in our DFT code, 2 runs (64 to 150 atoms): 73 to 244 s each on 16 vCPUs (Intel Xeon)."]}